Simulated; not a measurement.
{"formula": "Y2Ni4CuSb3", "space_group": "P-4m2", "property": "plasma frequency and Fermi velocity", "method": {"name": "r²SCAN", "program": "The DFT code and BoltzTraP2 26.3.1", "known_error": "In our tests on 28 metals, its plasma frequencies missed the measured ones by 13% in the median and were mostly too high, most of all in the magnets Fe and FeSn, at 1.7 and 2.6 times the measured."}, "notes": ["BoltzTraP2 interpolated the bands from 720 irreducible k-points. The sums over the Fermi surface are at 300 K, without spin–orbit coupling. The plasma frequency is Drude's, unscreened. All electrons are taken to have one mean free path λ, which isn't calculated. Correlations that make electrons heavier are left out."], "structure": {"cell": {"a": 4.219, "c": 10.036}, "sites": [["Y", "2g", 0, 0.5, 0.2517], ["Ni", "1a", 0, 0, 0], ["Ni", "1b", 0.5, 0.5, 0], ["Ni", "2g", 0, 0.5, 0.6234], ["Cu", "1c", 0.5, 0.5, 0.5], ["Sb", "1d", 0, 0, 0.5], ["Sb", "2g", 0, 0.5, 0.8651]], "relaxed_in": "r²SCAN", "starting_structure": "a guess, made by putting other elements into a known structure and scaling its cell"}, "values": {"plasma_frequency_eV": 3.63, "rms_fermi_velocity_1e5_m_per_s": 4.24, "resistivity_times_mean_free_path_1e-16_ohm_m2": 17.0, "lowest_plasma_frequency_eV": 2.58, "highest_plasma_frequency_eV": 4.05, "resistivity_times_mean_free_path_along_best_axis_1e-16_ohm_m2": 13.6, "resistivity_times_mean_free_path_along_worst_axis_1e-16_ohm_m2": 34.0}, "ground_state": {"method": "r²SCAN", "program": "dft", "energy_above_hull_meV_per_atom": 50, "magnetic_order": "none"}, "notes_on_the_results": {"notes": ["The plasma frequency is 4.05 eV in the ab plane and 2.58 along c, with a root mean square of 3.63. On their own k-mesh, these sums have 0.50 states per eV and atom at the Fermi level.", "The resistivity times λ is 13.6 × 10⁻¹⁶ Ω m² in the ab plane and 34.0 along c, with a harmonic mean of 17.0."]}, "run_times": {"this_property": ["r²SCAN single point with band energies (10 atoms, 256 k-points, bands at 50 k-points): 28 s on 4 vCPUs (Intel Xeon).", "r²SCAN single point with band energies, 6 runs (10 atoms, 256 k-points): from 13 s (bands at 126 k-points) to 34 s (bands at 720 k-points) on 16 vCPUs (AMD EPYC), summing to 2.6 min.", "BoltzTraP2, band interpolation and Boltzmann transport, 4 runs (10 atoms): from 4 s (6 bands, 50 irreducible k-points) to 7 s (7 bands, 720 irreducible k-points) on 4 vCPUs (AMD EPYC), summing to 20 s.", "Together these used 45 vCPU-minutes."]}}